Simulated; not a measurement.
{"series": "Selective deposition: HfCp(NMe₂)₃ [(cyclopentadienyl)tris(dimethylamido)hafnium] on a layer of each inhibitor on amorphous SiO₂ with 4.1 OH per nm²", "what_changes": "the inhibitor", "about": "These values are gathered from the members' own records, and the series may have further members that aren't given here. A pair of members is compared in the methods that have both. The methods disagree on it if two put it in opposite orders, each by more than any stated margin, and it's otherwise too close to tell if one is within that margin. Signs are counted likewise. A percentage is null where the mean size is within the margin. Agreement between methods doesn't show that they're right.", "quantities": [{"quantity": "the whole precursor's adsorption energy on the full layer, in eV", "methods_and_checks": ["Plane-wave PAW DFT on slabs in the DFT code. Learned potentials proposed the structures, r²SCAN+rVV10 converged them, and any other method is a single point on those. Energies have no zero-point terms. Each member has the fastest of its searched reactions, by transition-state theory at 250 °C and 10 Pa, so the sort can change along the series. A product can fall back until its by-product leaves, or until a further step uses it up, which is assumed to take a second. An H atom that splits off an arriving molecule on a metal is assumed not to return. The layer is one packing in a small periodic cell, on an ideal slab, and a missing molecule repeats in every cell. A real layer has a range of gaps, and boundaries and dirt, and can spread aside to make room. A co-reactant can also change it, as by hydrolysing a silane's remaining ligands. So these numbers don't say whether a real film grows. No barrier in a layer has been checked against a measurement. Forty cases on layers were searched again, from another seed and with twice the effort. In r²SCAN+rVV10, 76 bound states moved by 0.06 eV on average (5% of the binding), and three were lower by 0.2 to 0.9 eV. 126 reactions' tops moved by 0.15 eV (13% of their mean distance from the gas's level): 12 were lower by 0.2 to 1.3 eV, and 14 higher by 0.2 to 1.0. So the fastest rate at 250 °C moved over a hundredfold on 17 of 75 faces. Both searches share their potentials and their rules for sites, and can miss the same path. These are calculated steps on ideal slabs, and no forecast of whether or where a film grows, even where the methods agree. A rule that we built on such steps called 22 of 50 published cases of selective deposition rightly (44%), where always saying “no selectivity” gets 25."], "members": [{"member": "AcOH [acetic acid]", "r²SCAN+rVV10": -0.79, "rev-vdW-DF2": -0.7, "optB88-vdW": -1.02, "HSE06-D3(BJ)": -0.82, "ωB97M-V": -0.87}, {"member": "BuPO₃H₂ [butylphosphonic acid]", "r²SCAN+rVV10": -0.91, "rev-vdW-DF2": -0.84, "optB88-vdW": -1.25, "HSE06-D3(BJ)": -0.91, "ωB97M-V": -1.04}, {"member": "Hthd [2,2,6,6-tetramethyl-3,5-heptanedione (enol)]", "r²SCAN+rVV10": -0.88, "rev-vdW-DF2": -0.79, "optB88-vdW": -1.21, "HSE06-D3(BJ)": -0.93, "ωB97M-V": -1.07}, {"member": "IMe [1,3-dimethylimidazol-2-ylidene]", "r²SCAN+rVV10": -0.76, "rev-vdW-DF2": -0.54, "optB88-vdW": -0.89, "HSE06-D3(BJ)": -0.67, "ωB97M-V": -0.86}, {"member": "MeSO₃H [methanesulfonic acid]", "r²SCAN+rVV10": -0.74, "rev-vdW-DF2": -0.68, "optB88-vdW": -0.99, "HSE06-D3(BJ)": -0.84, "ωB97M-V": -0.85}, {"member": "OctPO₃H₂ [octylphosphonic acid]", "r²SCAN+rVV10": -0.69, "rev-vdW-DF2": -0.63, "optB88-vdW": -0.97, "HSE06-D3(BJ)": -0.68, "ωB97M-V": -0.79}, {"member": "Si(nBu)(OH)₃ [butyltrihydroxysilane]", "r²SCAN+rVV10": -1.0, "rev-vdW-DF2": -0.88, "optB88-vdW": -1.33, "HSE06-D3(BJ)": -1.0, "ωB97M-V": -1.13}, {"member": "Si(nPr)(OMe)₃ [trimethoxy(propyl)silane]", "r²SCAN+rVV10": -0.69, "rev-vdW-DF2": -0.64, "optB88-vdW": -0.96, "HSE06-D3(BJ)": -0.72, "ωB97M-V": -0.8}, {"member": "SiMe₂(NMe₂)₂ [bis(dimethylamino)dimethylsilane]", "r²SCAN+rVV10": -0.79, "rev-vdW-DF2": -0.73, "optB88-vdW": -1.12, "HSE06-D3(BJ)": -0.86, "ωB97M-V": -0.93}, {"member": "SiMe₂(nBu)(NMe₂) [butyl(dimethylamino)dimethylsilane]", "r²SCAN+rVV10": -0.76, "rev-vdW-DF2": -0.71, "optB88-vdW": -1.1, "ωB97M-V": -0.92}, {"member": "SiMe₂(nOct)(NMe₂) [(dimethylamino)dimethyl(octyl)silane]", "r²SCAN+rVV10": -1.07, "rev-vdW-DF2": -0.99, "optB88-vdW": -1.44, "HSE06-D3(BJ)": -1.08, "ωB97M-V": -1.24}, {"member": "SiMe₃(NMe₂) [(dimethylamino)trimethylsilane]", "r²SCAN+rVV10": -0.64, "rev-vdW-DF2": -0.53, "optB88-vdW": -0.93, "HSE06-D3(BJ)": -0.68, "ωB97M-V": -0.77}, {"member": "SiPh(OMe)₃ [trimethoxy(phenyl)silane]", "r²SCAN+rVV10": -0.78, "rev-vdW-DF2": -0.68, "optB88-vdW": -1.01, "HSE06-D3(BJ)": -0.81, "ωB97M-V": -0.87}, {"member": "benzotriazole", "r²SCAN+rVV10": -0.98, "rev-vdW-DF2": -0.91, "optB88-vdW": -1.36, "HSE06-D3(BJ)": -1.08, "ωB97M-V": -1.13}, {"member": "nPrCOOH [butanoic acid]", "r²SCAN+rVV10": -0.84, "rev-vdW-DF2": -0.79, "optB88-vdW": -1.2, "HSE06-D3(BJ)": -0.9, "ωB97M-V": -0.97}, {"member": "tBuCOOH [pivalic acid]", "r²SCAN+rVV10": -0.89, "optB88-vdW": -1.27, "HSE06-D3(BJ)": -0.95, "ωB97M-V": -1.07}, {"member": "triazole [1,2,4-triazole]", "r²SCAN+rVV10": -0.91, "rev-vdW-DF2": -0.78, "optB88-vdW": -1.15, "HSE06-D3(BJ)": -0.89, "ωB97M-V": -1.03}]}, {"quantity": "the energy of the fastest reaction's top on the full layer, from the reactants, in eV", "methods_and_checks": ["Plane-wave PAW DFT on slabs in the DFT code. Learned potentials proposed the structures, r²SCAN+rVV10 converged them, and any other method is a single point on those. Energies have no zero-point terms. Each member has the fastest of its searched reactions, by transition-state theory at 250 °C and 10 Pa, so the sort can change along the series. A product can fall back until its by-product leaves, or until a further step uses it up, which is assumed to take a second. An H atom that splits off an arriving molecule on a metal is assumed not to return. The layer is one packing in a small periodic cell, on an ideal slab, and a missing molecule repeats in every cell. A real layer has a range of gaps, and boundaries and dirt, and can spread aside to make room. A co-reactant can also change it, as by hydrolysing a silane's remaining ligands. So these numbers don't say whether a real film grows. No barrier in a layer has been checked against a measurement. Forty cases on layers were searched again, from another seed and with twice the effort. In r²SCAN+rVV10, 76 bound states moved by 0.06 eV on average (5% of the binding), and three were lower by 0.2 to 0.9 eV. 126 reactions' tops moved by 0.15 eV (13% of their mean distance from the gas's level): 12 were lower by 0.2 to 1.3 eV, and 14 higher by 0.2 to 1.0. So the fastest rate at 250 °C moved over a hundredfold on 17 of 75 faces. Both searches share their potentials and their rules for sites, and can miss the same path. These are calculated steps on ideal slabs, and no forecast of whether or where a film grows, even where the methods agree. A rule that we built on such steps called 22 of 50 published cases of selective deposition rightly (44%), where always saying “no selectivity” gets 25."], "members": [{"member": "AcOH [acetic acid]", "note": "O–H* + HfCp(NMe₂)₃ → O–Hf(C₅H₅)(NMe₂)₂* + HNMe₂.", "r²SCAN+rVV10": -0.26, "rev-vdW-DF2": 0.07, "optB88-vdW": -0.43, "HSE06-D3(BJ)": 0.02, "ωB97M-V": -0.49}, {"member": "BuPO₃H₂ [butylphosphonic acid]", "note": "[C₄H₉O₃P]H* + HfCp(NMe₂)₃ → [C₄H₉O₃P]Hf(C₅H₅)(NMe₂)₂* + HNMe₂, where the inhibitor's group is in square brackets. Its top is a constrained structure, and no saddle.", "r²SCAN+rVV10": -0.44, "rev-vdW-DF2": -0.2, "optB88-vdW": -0.76, "HSE06-D3(BJ)": -0.36, "ωB97M-V": -0.67}, {"member": "CF₃COOH [trifluoroacetic acid]", "note": "[C₂F₃O₂]* + HfCp(NMe₂)₃ → NMe₂* + [C₂F₃O₂]Hf(C₅H₅)(NMe₂)₂, where the inhibitor's group is in square brackets. Its top is a constrained structure, and no saddle.", "r²SCAN+rVV10": 0.18, "rev-vdW-DF2": 0.54, "optB88-vdW": 0.03, "HSE06-D3(BJ)": 0.64, "ωB97M-V": -0.02}, {"member": "Hthd [2,2,6,6-tetramethyl-3,5-heptanedione (enol)]", "note": "O–H* + HfCp(NMe₂)₃ → O–Hf(C₅H₅)(NMe₂)₂* + HNMe₂.", "r²SCAN+rVV10": 0.4, "rev-vdW-DF2": 0.59, "optB88-vdW": 0.08, "HSE06-D3(BJ)": 0.43, "ωB97M-V": 0.08}, {"member": "IMe [1,3-dimethylimidazol-2-ylidene]", "note": "O–H* + HfCp(NMe₂)₃ → O–Hf(C₅H₅)(NMe₂)₂* + HNMe₂.", "r²SCAN+rVV10": -1.06, "rev-vdW-DF2": -0.94, "optB88-vdW": -1.28, "HSE06-D3(BJ)": -1.1, "ωB97M-V": -1.05}, {"member": "MeSO₃H [methanesulfonic acid]", "note": "[CH₃O₃S]* + HfCp(NMe₂)₃ → NMe₂* + [CH₃O₃S]Hf(C₅H₅)(NMe₂)₂, where the inhibitor's group is in square brackets.", "r²SCAN+rVV10": 0.5, "rev-vdW-DF2": 0.75, "optB88-vdW": 0.3, "HSE06-D3(BJ)": 0.57, "ωB97M-V": 0.28}, {"member": "OctPO₃H₂ [octylphosphonic acid]", "note": "[C₈H₁₇O₃P]H* + HfCp(NMe₂)₃ → [C₈H₁₇O₃P]Hf(C₅H₅)(NMe₂)₂* + HNMe₂, where the inhibitor's group is in square brackets. Its top is a constrained structure, and no saddle.", "rev-vdW-DF2": 4.4, "optB88-vdW": 3.73, "HSE06-D3(BJ)": 4.25, "ωB97M-V": 3.09}, {"member": "Si(nBu)(OH)₃ [butyltrihydroxysilane]", "note": "[C₄H₁₀O₂Si]H* + HfCp(NMe₂)₃ → [C₄H₁₀O₂Si]Hf(C₅H₅)(NMe₂)₂* + HNMe₂, where the inhibitor's group is in square brackets. Its top is a constrained structure, and no saddle.", "r²SCAN+rVV10": -0.43, "rev-vdW-DF2": -0.27, "optB88-vdW": -0.75, "HSE06-D3(BJ)": -0.38, "ωB97M-V": -0.63}, {"member": "Si(nPr)(OMe)₃ [trimethoxy(propyl)silane]", "note": "O–H* + HfCp(NMe₂)₃ → O–Hf(C₅H₅)(NMe₂)₂* + HNMe₂. It rises to its products."}, {"member": "SiMe₂(NMe₂)₂ [bis(dimethylamino)dimethylsilane]", "note": "O–H* + HfCp(NMe₂)₃ → O–Hf(C₅H₅)(NMe₂)₂* + HNMe₂. Somewhere on its path other bonds changed too, or an inhibitor was pushed up.", "r²SCAN+rVV10": -0.3, "rev-vdW-DF2": -0.04, "optB88-vdW": -0.5, "HSE06-D3(BJ)": -0.24, "ωB97M-V": -0.56}, {"member": "SiMe₂(nBu)(NMe₂) [butyl(dimethylamino)dimethylsilane]", "note": "O–H* + HfCp(NMe₂)₃ → O–Hf(C₅H₅)(NMe₂)₂* + HNMe₂.", "r²SCAN+rVV10": 0.21, "rev-vdW-DF2": 0.36, "optB88-vdW": -0.08, "HSE06-D3(BJ)": 0.21, "ωB97M-V": 0.05}, {"member": "SiMe₂(nOct)(NMe₂) [(dimethylamino)dimethyl(octyl)silane]", "note": "O–[C₁₀H₂₃Si]* + HfCp(NMe₂)₃ → O–Hf(C₅H₅)(NMe₂)₂* + [C₁₀H₂₃Si]NMe₂, where the inhibitor's group is in square brackets.", "r²SCAN+rVV10": 2.45, "rev-vdW-DF2": 2.84, "optB88-vdW": 2.34, "HSE06-D3(BJ)": 2.78, "ωB97M-V": 1.88}, {"member": "SiMe₃(NMe₂) [(dimethylamino)trimethylsilane]", "note": "O–H* + HfCp(NMe₂)₃ → O–Hf(C₅H₅)(NMe₂)₂* + HNMe₂. Its top is a constrained structure, and no saddle.", "r²SCAN+rVV10": 1.49, "rev-vdW-DF2": 1.88, "optB88-vdW": 1.31, "HSE06-D3(BJ)": 1.62, "ωB97M-V": 1.08}, {"member": "SiPh(OMe)₃ [trimethoxy(phenyl)silane]", "note": "O–H* + HfCp(NMe₂)₃ → O–Hf(C₅H₅)(NMe₂)₂* + HNMe₂.", "r²SCAN+rVV10": 0.08, "rev-vdW-DF2": 0.52, "optB88-vdW": -0.06, "HSE06-D3(BJ)": 0.37, "ωB97M-V": -0.28}, {"member": "benzotriazole", "note": "O–H* + HfCp(NMe₂)₃ → O–Hf(C₅H₅)(NMe₂)₂* + HNMe₂. Its top is a constrained structure, and no saddle.", "r²SCAN+rVV10": -0.65, "rev-vdW-DF2": -0.48, "optB88-vdW": -0.92, "HSE06-D3(BJ)": -0.65, "ωB97M-V": -0.82}, {"member": "nPrCOOH [butanoic acid]", "note": "O–H* + HfCp(NMe₂)₃ → O–Hf(C₅H₅)(NMe₂)₂* + HNMe₂. Its top is a constrained structure, and no saddle.", "r²SCAN+rVV10": 0.21, "rev-vdW-DF2": 0.5, "optB88-vdW": -0.12, "HSE06-D3(BJ)": 0.42, "ωB97M-V": -0.19}, {"member": "tBuCOOH [pivalic acid]", "note": "O–H* + HfCp(NMe₂)₃ → O–Hf(C₅H₅)(NMe₂)₂* + HNMe₂.", "r²SCAN+rVV10": 0.45, "rev-vdW-DF2": 0.69, "optB88-vdW": 0.05, "HSE06-D3(BJ)": 0.57, "ωB97M-V": 0.24}, {"member": "triazole [1,2,4-triazole]", "note": "[C₂H₂N₃]* + HfCp(NMe₂)₃ → NMe₂* + [C₂H₂N₃]Hf(C₅H₅)(NMe₂)₂, where the inhibitor's group is in square brackets. Somewhere on its path other bonds changed too, or an inhibitor was pushed up.", "rev-vdW-DF2": -0.41, "optB88-vdW": -0.81, "HSE06-D3(BJ)": -0.49, "ωB97M-V": -0.77}]}, {"quantity": "the whole precursor's adsorption energy on the layer with one molecule missing, in eV", "methods_and_checks": ["Plane-wave PAW DFT on slabs in the DFT code. Learned potentials proposed the structures, r²SCAN+rVV10 converged them, and any other method is a single point on those. Energies have no zero-point terms. Each member has the fastest of its searched reactions, by transition-state theory at 250 °C and 10 Pa, so the sort can change along the series. A product can fall back until its by-product leaves, or until a further step uses it up, which is assumed to take a second. An H atom that splits off an arriving molecule on a metal is assumed not to return. The layer is one packing in a small periodic cell, on an ideal slab, and a missing molecule repeats in every cell. A real layer has a range of gaps, and boundaries and dirt, and can spread aside to make room. A co-reactant can also change it, as by hydrolysing a silane's remaining ligands. So these numbers don't say whether a real film grows. No barrier in a layer has been checked against a measurement. Forty cases on layers were searched again, from another seed and with twice the effort. In r²SCAN+rVV10, 76 bound states moved by 0.06 eV on average (5% of the binding), and three were lower by 0.2 to 0.9 eV. 126 reactions' tops moved by 0.15 eV (13% of their mean distance from the gas's level): 12 were lower by 0.2 to 1.3 eV, and 14 higher by 0.2 to 1.0. So the fastest rate at 250 °C moved over a hundredfold on 17 of 75 faces. Both searches share their potentials and their rules for sites, and can miss the same path. These are calculated steps on ideal slabs, and no forecast of whether or where a film grows, even where the methods agree. A rule that we built on such steps called 22 of 50 published cases of selective deposition rightly (44%), where always saying “no selectivity” gets 25."], "members": [{"member": "AcOH [acetic acid]", "r²SCAN+rVV10": -0.92, "rev-vdW-DF2": -0.8, "optB88-vdW": -1.21, "HSE06-D3(BJ)": -0.97, "ωB97M-V": -1.02}, {"member": "BuPO₃H₂ [butylphosphonic acid]", "r²SCAN+rVV10": -1.03, "rev-vdW-DF2": -0.95, "optB88-vdW": -1.4, "HSE06-D3(BJ)": -1.09, "ωB97M-V": -1.21}, {"member": "CF₃COOH [trifluoroacetic acid]", "r²SCAN+rVV10": -0.8, "rev-vdW-DF2": -0.66, "optB88-vdW": -1.1, "HSE06-D3(BJ)": -0.77, "ωB97M-V": -0.89}, {"member": "Hthd [2,2,6,6-tetramethyl-3,5-heptanedione (enol)]", "r²SCAN+rVV10": -1.05, "rev-vdW-DF2": -0.93, "optB88-vdW": -1.33, "HSE06-D3(BJ)": -1.12, "ωB97M-V": -1.13}, {"member": "MeSO₃H [methanesulfonic acid]", "r²SCAN+rVV10": -0.76, "rev-vdW-DF2": -0.69, "optB88-vdW": -1.05, "HSE06-D3(BJ)": -0.87, "ωB97M-V": -0.81}, {"member": "OctPO₃H₂ [octylphosphonic acid]", "r²SCAN+rVV10": -0.87, "rev-vdW-DF2": -0.78, "optB88-vdW": -1.18, "HSE06-D3(BJ)": -0.8, "ωB97M-V": -1.01}, {"member": "Si(nBu)(OH)₃ [butyltrihydroxysilane]", "note": "The full layer's own pose binds less well without the missing molecule.", "r²SCAN+rVV10": -0.82, "rev-vdW-DF2": -0.72, "optB88-vdW": -1.21, "HSE06-D3(BJ)": -0.87, "ωB97M-V": -0.95}, {"member": "Si(nPr)(OMe)₃ [trimethoxy(propyl)silane]", "r²SCAN+rVV10": -0.93, "rev-vdW-DF2": -0.85, "optB88-vdW": -1.28, "HSE06-D3(BJ)": -0.96, "ωB97M-V": -1.05}, {"member": "SiMe₂(NMe₂)₂ [bis(dimethylamino)dimethylsilane]", "r²SCAN+rVV10": -0.88, "rev-vdW-DF2": -0.81, "optB88-vdW": -1.17, "HSE06-D3(BJ)": -0.95, "ωB97M-V": -0.98}, {"member": "SiMe₂(nBu)(NMe₂) [butyl(dimethylamino)dimethylsilane]", "r²SCAN+rVV10": -1.05, "rev-vdW-DF2": -0.95, "optB88-vdW": -1.34, "HSE06-D3(BJ)": -1.1, "ωB97M-V": -1.08}, {"member": "SiMe₂(nOct)(NMe₂) [(dimethylamino)dimethyl(octyl)silane]", "note": "The full layer's own pose binds less well without the missing molecule.", "r²SCAN+rVV10": -0.84, "rev-vdW-DF2": -0.77, "optB88-vdW": -1.22, "HSE06-D3(BJ)": -0.89, "ωB97M-V": -0.99}, {"member": "SiMe₃(NMe₂) [(dimethylamino)trimethylsilane]", "r²SCAN+rVV10": -0.77, "rev-vdW-DF2": -0.7, "optB88-vdW": -1.03, "ωB97M-V": -0.85}, {"member": "SiPh(OMe)₃ [trimethoxy(phenyl)silane]", "r²SCAN+rVV10": -1.09, "rev-vdW-DF2": -1.0, "optB88-vdW": -1.46, "HSE06-D3(BJ)": -1.21, "ωB97M-V": -1.2}, {"member": "benzotriazole", "r²SCAN+rVV10": -0.96, "rev-vdW-DF2": -0.87, "optB88-vdW": -1.25, "HSE06-D3(BJ)": -1.01, "ωB97M-V": -1.1}, {"member": "nPrCOOH [butanoic acid]", "r²SCAN+rVV10": -1.21, "rev-vdW-DF2": -1.1, "optB88-vdW": -1.55, "HSE06-D3(BJ)": -1.2, "ωB97M-V": -1.31}, {"member": "tBuCOOH [pivalic acid]", "r²SCAN+rVV10": -1.01, "rev-vdW-DF2": -0.92, "optB88-vdW": -1.39, "HSE06-D3(BJ)": -1.07, "ωB97M-V": -1.15}, {"member": "triazole [1,2,4-triazole]", "r²SCAN+rVV10": -0.93, "rev-vdW-DF2": -0.86, "optB88-vdW": -1.18, "HSE06-D3(BJ)": -0.98, "ωB97M-V": -1.04}]}, {"quantity": "the energy of the fastest reaction's top on the layer with one molecule missing, from the reactants, in eV", "methods_and_checks": ["Plane-wave PAW DFT on slabs in the DFT code. Learned potentials proposed the structures, r²SCAN+rVV10 converged them, and any other method is a single point on those. Energies have no zero-point terms. Each member has the fastest of its searched reactions, by transition-state theory at 250 °C and 10 Pa, so the sort can change along the series. A product can fall back until its by-product leaves, or until a further step uses it up, which is assumed to take a second. An H atom that splits off an arriving molecule on a metal is assumed not to return. The layer is one packing in a small periodic cell, on an ideal slab, and a missing molecule repeats in every cell. A real layer has a range of gaps, and boundaries and dirt, and can spread aside to make room. A co-reactant can also change it, as by hydrolysing a silane's remaining ligands. So these numbers don't say whether a real film grows. No barrier in a layer has been checked against a measurement. Forty cases on layers were searched again, from another seed and with twice the effort. In r²SCAN+rVV10, 76 bound states moved by 0.06 eV on average (5% of the binding), and three were lower by 0.2 to 0.9 eV. 126 reactions' tops moved by 0.15 eV (13% of their mean distance from the gas's level): 12 were lower by 0.2 to 1.3 eV, and 14 higher by 0.2 to 1.0. So the fastest rate at 250 °C moved over a hundredfold on 17 of 75 faces. Both searches share their potentials and their rules for sites, and can miss the same path. These are calculated steps on ideal slabs, and no forecast of whether or where a film grows, even where the methods agree. A rule that we built on such steps called 22 of 50 published cases of selective deposition rightly (44%), where always saying “no selectivity” gets 25."], "members": [{"member": "AcOH [acetic acid]", "note": "O–H* + HfCp(NMe₂)₃ → O–Hf(C₅H₅)(NMe₂)₂* + HNMe₂. Its top is a constrained structure, and no saddle.", "r²SCAN+rVV10": -0.47, "rev-vdW-DF2": -0.3, "optB88-vdW": -0.77, "HSE06-D3(BJ)": -0.36, "ωB97M-V": -0.49}, {"member": "BuPO₃H₂ [butylphosphonic acid]", "note": "[C₄H₉O₃P]H* + HfCp(NMe₂)₃ → [C₄H₉O₃P]Hf(C₅H₅)(NMe₂)₂* + HNMe₂, where the inhibitor's group is in square brackets. It's taken to have no barrier, which DFT didn't test."}, {"member": "CF₃COOH [trifluoroacetic acid]", "note": "O–H* + HfCp(NMe₂)₃ → O–Hf(C₅H₅)(NMe₂)₂* + HNMe₂. ", "rev-vdW-DF2": -0.64, "optB88-vdW": -1.13, "HSE06-D3(BJ)": -0.64, "ωB97M-V": -0.84}, {"member": "Hthd [2,2,6,6-tetramethyl-3,5-heptanedione (enol)]", "note": "O–H* + HfCp(NMe₂)₃ → O–Hf(C₅H₅)(NMe₂)₂* + HNMe₂. Its top is a constrained structure, and no saddle. Somewhere on its path other bonds changed too, or an inhibitor was pushed up.", "r²SCAN+rVV10": -1.11, "rev-vdW-DF2": -0.9, "optB88-vdW": -1.34, "HSE06-D3(BJ)": -1.07, "ωB97M-V": -1.16}, {"member": "MeSO₃H [methanesulfonic acid]", "note": "O–H* + HfCp(NMe₂)₃ → O–Hf(C₅H₅)(NMe₂)₂* + HNMe₂.", "r²SCAN+rVV10": -0.35, "rev-vdW-DF2": -0.14, "optB88-vdW": -0.66, "HSE06-D3(BJ)": -0.28, "ωB97M-V": -0.57}, {"member": "OctPO₃H₂ [octylphosphonic acid]", "note": "[C₈H₁₇O₃P]H* + HfCp(NMe₂)₃ → [C₈H₁₇O₃P]Hf(C₅H₅)(NMe₂)₂* + HNMe₂, where the inhibitor's group is in square brackets. Its top is a constrained structure, and no saddle. Somewhere on its path other bonds changed too, or an inhibitor was pushed up.", "r²SCAN+rVV10": 0.09, "rev-vdW-DF2": 0.21, "optB88-vdW": -0.08, "HSE06-D3(BJ)": 0.32, "ωB97M-V": 0.18}, {"member": "Si(nBu)(OH)₃ [butyltrihydroxysilane]", "note": "[C₄H₁₀O₂Si]H* + HfCp(NMe₂)₃ → [C₄H₁₀O₂Si]Hf(C₅H₅)(NMe₂)₂* + HNMe₂, where the inhibitor's group is in square brackets.", "r²SCAN+rVV10": -1.0, "rev-vdW-DF2": -0.89, "optB88-vdW": -1.28, "HSE06-D3(BJ)": -0.99, "ωB97M-V": -1.0}, {"member": "Si(nPr)(OMe)₃ [trimethoxy(propyl)silane]", "note": "O–H* + HfCp(NMe₂)₃ → O–Hf(C₅H₅)(NMe₂)₂* + HNMe₂. Its top is a constrained structure, and no saddle.", "r²SCAN+rVV10": 0.04, "rev-vdW-DF2": 0.38, "optB88-vdW": -0.17, "HSE06-D3(BJ)": 0.22, "ωB97M-V": -0.17}, {"member": "SiMe₂(NMe₂)₂ [bis(dimethylamino)dimethylsilane]", "note": "O–H* + HfCp(NMe₂)₃ → O–Hf(C₅H₅)(NMe₂)₂* + HNMe₂.", "r²SCAN+rVV10": -0.7, "optB88-vdW": -1.03, "HSE06-D3(BJ)": -0.81}, {"member": "SiMe₂(nBu)(NMe₂) [butyl(dimethylamino)dimethylsilane]", "note": "O–H* + HfCp(NMe₂)₃ → O–Hf(C₅H₅)(NMe₂)₂* + HNMe₂.", "r²SCAN+rVV10": -0.9, "rev-vdW-DF2": -0.82, "optB88-vdW": -1.2, "HSE06-D3(BJ)": -0.95, "ωB97M-V": -0.92}, {"member": "SiMe₂(nOct)(NMe₂) [(dimethylamino)dimethyl(octyl)silane]", "note": "O–H* + HfCp(NMe₂)₃ → O–Hf(C₅H₅)(NMe₂)₂* + HNMe₂.", "r²SCAN+rVV10": 0.07, "rev-vdW-DF2": 0.38, "optB88-vdW": -0.08, "HSE06-D3(BJ)": 0.26, "ωB97M-V": -0.13}, {"member": "SiMe₃(NMe₂) [(dimethylamino)trimethylsilane]", "note": "O–H* + HfCp(NMe₂)₃ → O–Hf(C₅H₅)(NMe₂)₂* + HNMe₂. ", "rev-vdW-DF2": -0.44, "optB88-vdW": -0.82, "ωB97M-V": -0.65}, {"member": "SiPh(OMe)₃ [trimethoxy(phenyl)silane]", "note": "O–H* + HfCp(NMe₂)₃ → O–Hf(C₅H₅)(NMe₂)₂* + HNMe₂.", "r²SCAN+rVV10": -0.84, "rev-vdW-DF2": -0.65, "optB88-vdW": -1.15, "HSE06-D3(BJ)": -0.84, "ωB97M-V": -0.96}, {"member": "benzotriazole", "note": "O–H* + HfCp(NMe₂)₃ → O–Hf(C₅H₅)(NMe₂)₂* + HNMe₂. Its top is a constrained structure, and no saddle.", "r²SCAN+rVV10": -1.01, "rev-vdW-DF2": -0.91, "optB88-vdW": -1.27, "HSE06-D3(BJ)": -1.02, "ωB97M-V": -1.06}, {"member": "nPrCOOH [butanoic acid]", "note": "O–H* + HfCp(NMe₂)₃ → O–Hf(C₅H₅)(NMe₂)₂* + HNMe₂. Its top is a constrained structure, and no saddle.", "r²SCAN+rVV10": -1.44, "rev-vdW-DF2": -1.35, "optB88-vdW": -1.79, "HSE06-D3(BJ)": -1.44, "ωB97M-V": -1.49}, {"member": "tBuCOOH [pivalic acid]", "note": "O–H* + HfCp(NMe₂)₃ → O–Hf(C₅H₅)(NMe₂)₂* + HNMe₂.", "r²SCAN+rVV10": -0.26, "rev-vdW-DF2": -0.1, "optB88-vdW": -0.65, "HSE06-D3(BJ)": -0.23, "ωB97M-V": -0.5}, {"member": "triazole [1,2,4-triazole]", "note": "O–H* + HfCp(NMe₂)₃ → O–Hf(C₅H₅)(NMe₂)₂* + HNMe₂. Its top is a constrained structure, and no saddle.", "rev-vdW-DF2": -0.35, "optB88-vdW": -0.81, "HSE06-D3(BJ)": -0.47}]}]}